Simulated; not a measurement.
{"material": "Ia-3 Mg₃P₂(110) on I-42d CuAlSe₂(101)", "family": "junctions of semiconductors and insulators", "design": {"substrate": "CuAlSe2", "film": "Mg3P2", "fit": 1}, "method": "One abrupt interface between two stoichiometric slabs in vacuum, at 0 K, with the film strained to the substrate. Indices are on the axes of each space group's standard setting. Each crystal was relaxed beforehand in r²SCAN+rVV10 in VASP. The learned potential PET-MAD ranked its faces and endings, and with D3 chose the arrangement, and but for magnetic metals and some other magnets set the film's thinning and inner displacements and each slab's far face, which DFT holds as they are. r²SCAN+rVV10 in our DFT code (PAW, 480 eV, dipole correction) relaxed up to 6 Å on each side of the interface, and the same atoms of each slab alone, for up to three pairs of endings. The values are those of the pair with the highest work of separation less the cost of its two cuts, which is the potential's less what the bare slabs gain in DFT. Band edges are those of the unstrained bulk crystals in HSE06, plus any spin–orbit shift from r²SCAN in VASP, lined up by the atoms' potentials in each slab's middle, and followed to the interface along any field there.", "check_against_measurements": {"summary": "The valence offsets were compared with published measurements on 103 pairs, whatever face was measured, and the conduction offsets on 40, many of them derived from measured gaps. They were 0.91 and 0.93 eV off (root mean square). Half of the valence offsets were within 0.38 eV, but 19 missed by over 1 eV, and the worst by 3.9 eV. Sorted afterwards, those with a face that is said to be made neutral by a partly filled plane, or with a warning of a field, did no better than predicting no change, and those with a gap of over 6 eV were about 1.2 eV off. The work and the dipole are unchecked. About a fifth of the library was added after this comparison: most of its magnets, ordered alloys and semimetals, every crystal of over 24 atoms, and those with Pr, Nd or a noble gas.", "properties": {"valence offset": {"bar": "missed, with a mean error in a change of 0.92 eV, against a bar of 0.35 and 1.76 for predicting no change", "least_change_taken_as_resolved": "0.95 eV"}, "conduction offset": {"bar": "missed, with a mean error in a change of 0.70 eV, against a bar of 0.35 and 1.42 for predicting no change", "least_change_taken_as_resolved": "0.95 eV"}}}, "known_limit": "Our DFT code often warns that a k-mesh, which is shifted off Γ, lacks the crystal's symmetry. For 107 bulk crystals with that warning, the HSE06 gaps were within 0.1 eV of VASP's. Its effect on the slabs is untested.", "warnings": ["Only those faces of Mg₃P₂ that have small cells were tried, so it may have one of lower energy.", "Nothing tests how far the two crystals would react in time, or whether this interface could be grown. Other faces, endings or oxygen contents can give very different values."], "caution": "Some of these results are doubtful; see the notes after them.", "substrate": {"formula": "CuAlSe2", "space_group": "I-42d", "lattice_lengths_A": [5.575, 5.575, 11.013], "face": "(101)", "cells_in_the_ending": 1, "outer_planes_before_relaxing": "Cu, Se at 0.6 Å, Cu at 1.2 Å, Se at 1.9 Å", "on_the_relaxed_bare_face": "each element's outermost atom lies at a depth of 0.0 Å for Se, 0.7 Å for Cu and 2.1 Å for Al", "hse06_gap_eV": 2.31, "r2scan_rvv10_gap_without_spin_orbit_coupling_eV": 1.52, "spin_orbit_coupling_included": true, "bare_ionisation_energy_eV": 5.85, "bare_electron_affinity_eV": 3.54}, "film": {"formula": "Mg3P2", "space_group": "Ia-3", "lattice_lengths_A": [11.969, 11.969, 11.969], "face": "(110)", "cells_in_the_ending": 1, "outer_planes_before_relaxing": "Mg₄P₃, Mg₂P at 0.4 Å, Mg₃P₃ at 2.2 Å, Mg₃P at 2.5 Å", "on_the_relaxed_bare_face": "each element's outermost atom lies at a depth of 0.0 Å for P and 0.3 Å for Mg", "note": "The lattice lengths are the unstrained crystal's, and the bare levels the strained film's.", "hse06_gap_eV": 2.23, "r2scan_rvv10_gap_without_spin_orbit_coupling_eV": 1.91, "spin_orbit_coupling_included": false, "bare_ionisation_energy_eV": 5.54, "bare_electron_affinity_eV": 3.31}, "fit": "1 cell of Mg₃P₂(110) on 3 of CuAlSe₂(101), with [1-11] along [1-3-1], in 103.2 Å² and 220 atoms; the film is strained by +3.1% and −1.2% in the plane and −0.8% along its normal", "values": {"valence_offset_eV": -0.2, "conduction_offset_eV": -0.28, "work_of_separation_J_per_m2": 1.13, "shortest_distance_across_A": 2.24, "interface_dipole_eV": -0.51, "alignment": "staggered (type II), with the lower conduction edge in Mg₃P₂ and the higher valence edge in CuAlSe₂"}, "standard_errors": {"work_of_separation_J_per_m2": 0.01, "valence_offset_eV": 0.15, "conduction_offset_eV": 0.15, "interface_dipole_eV": 0.26, "shortest_distance_across_A": 0.04}, "definitions": {"valence_offset_eV": "The film's valence edge less the substrate's.", "conduction_offset_eV": "The film's conduction edge less the substrate's.", "work_of_separation_J_per_m2": "The energy to part the interface into two relaxed slabs, with the film still strained.", "shortest_distance_across_A": "The shortest distance between an atom of the substrate and one of the film.", "interface_dipole_eV": "How far joining raises the film's levels against the substrate's, from where a common vacuum level puts them.", "standard_errors": "Rough allowances for tied endings, a field in a slab, charge in r²SCAN's bands or a semimetal's gap on the k-mesh. They aren't statistical, and leave out the method's own error."}, "search": ["the learned potential PET-MAD, with D3's dispersion, relaxed 128 placings of 4 pairs of endings, and has a work of separation of 1.18 J/m² for this one", "CuAlSe₂ ends, before relaxing and in one cell of its face, in Cu, Se at 0.6 Å, Cu at 1.2 Å, Se at 1.9 Å", "Mg₃P₂ ends, before relaxing and in one cell of its face, in Mg₄P₃, Mg₂P at 0.4 Å, Mg₃P₃ at 2.2 Å, Mg₃P at 2.5 Å"], "other_endings": ["in the same DFT with CuAlSe₂ ending in Se, Al at 0.6 Å, Se at 1.2 Å, Al at 1.9 Å, which ranks 0.02 J/m² behind: valence offset −0.51 eV, conduction offset −0.59 eV, dipole −1.02 eV and work of separation 1.11 J/m², with a bare ionisation energy of 6.06 eV for CuAlSe₂ and P–Al nearest across (its joined cell's furthest atom, of Mg, moved 0.73 Å)", "in the same DFT with Mg₃P₂ ending in Mg₃P₃, Mg₃P at 0.5 Å, Mg₄P₃ at 2.3 Å, Mg₂P at 2.5 Å, which ranks 0.06 J/m² behind: valence offset −0.20 eV, conduction offset −0.28 eV, dipole −0.60 eV and work of separation 1.07 J/m², with a bare ionisation energy of 5.46 eV for Mg₃P₂ and P–Cu nearest across (its joined cell's furthest atom, of Cu, moved 1.09 Å)", "another pair of endings ties with the first, in this ranking or in the potential's alone, so its values could have come first"], "bonding": "shortest distance across 2.24 Å (P–Cu, the film's atom first); contacts within 1.17 times their covalent radii and 0.7 Å of both atoms' shortest: P–Cu 5.8 per nm² at 2.24–2.35 Å, Mg–Se 4.8 per nm² at 2.50–2.77 Å, Mg–Cu 5.8 per nm² at 2.62–3.01 Å", "structure": {"cell_A": [[8.363, 6.172, 0.0], [-8.363, 6.172, 0.0], [0.0, 0.0, 57.6]], "symbols": "Se Al Se Al Se Cu Se Cu Se Al Se Al Se Cu Se Cu Se Al Se Al Se Cu Se Cu Se Al Se Al Se Cu Se Cu Se Al Se Al Se Cu Se Cu Se Al Se Al Se Cu Se Cu Se Al Se Al Se Cu Se Cu Se Al Se Al Se Cu Se Cu Se Al Se Al Se Cu Se Cu Se Al Se Al Se Cu Se Cu Se Al Se Al Se Cu Se Cu Se Al Se Al Se Cu Se Cu Se Al Se Al Se Cu Se Cu Se Al Se Al Se Cu Se Cu Se Al Se Al Se Cu Se Cu Mg Mg P Mg P P Mg P Mg Mg P Mg Mg Mg P P Mg Mg Mg P Mg Mg P Mg P P Mg P Mg Mg P Mg Mg Mg P P Mg Mg Mg P Mg Mg P Mg P P Mg P Mg Mg P Mg Mg Mg P P Mg Mg Mg P Mg Mg P Mg P P Mg P Mg Mg P Mg Mg Mg P P Mg Mg Mg P Mg Mg P Mg P P Mg P Mg Mg P Mg Mg Mg P P Mg Mg Mg P", "substrate_atoms": 120, "positions_from_the_learned_potential_A": [[-6.95, 5.33, 6.58], [-0.45, 7.01, 7.82], [-1.44, 9.1, 7.54], [0.01, 10.82, 8.32], [1.49, 6.59, 9.08], [2.96, 8.47, 9.52], [1.38, 10.24, 10.23], [-5.62, 5.96, 10.81], [-1.38, 7.85, 11.5], [-0.0, 9.7, 12.1], [-4.17, 5.39, 12.72], [2.79, 7.25, 13.34], [1.39, 9.1, 13.95], [-5.58, 4.79, 14.59], [-1.41, 6.65, 15.21], [-0.0, 8.5, 15.83], [-4.18, 4.2, 16.46], [-0.0, 12.22, 17.07], [1.41, 7.91, 17.7], [2.79, 9.76, 18.32], [-6.97, 5.44, 18.93], [-0.0, 7.31, 19.56], [-1.41, 9.16, 20.18], [-0.0, 11.02, 20.8], [1.39, 6.71, 21.44], [2.79, 8.57, 22.05], [1.41, 10.42, 22.67], [-5.58, 6.11, 23.29], [-1.39, 7.96, 23.9], [-0.0, 9.83, 24.53], [-4.19, 5.51, 25.16], [2.87, 7.3, 25.86], [1.42, 9.17, 26.36], [-5.57, 4.88, 27.0], [-1.44, 6.69, 27.78], [0.03, 8.55, 28.2], [-4.27, 4.28, 28.92], [-2.67, 6.01, 29.82], [1.28, 8.02, 30.17], [2.13, 10.35, 30.36], [4.2, 5.33, 6.58], [-6.02, 7.01, 7.82], [1.35, 2.93, 7.54], [2.8, 4.65, 8.32], [-4.08, 6.59, 9.08], [-2.61, 8.47, 9.52], [4.17, 4.07, 10.23], [5.53, 5.96, 10.81], [1.4, 1.68, 11.5], [2.79, 3.53, 12.1], [6.98, 5.39, 12.72], [-2.79, 7.25, 13.34], [-4.18, 9.1, 13.95], [5.58, 4.79, 14.59], [-6.98, 6.65, 15.21], [2.79, 2.33, 15.83], [-1.39, 10.37, 16.46], [2.79, 6.05, 17.07], [-4.17, 7.91, 17.7], [-2.79, 9.76, 18.32], [4.18, 5.44, 18.93], [-5.58, 7.31, 19.56], [1.38, 2.99, 20.18], [2.79, 4.85, 20.8], [-4.18, 6.71, 21.44], [-2.79, 8.57, 22.05], [4.19, 4.25, 22.67], [5.58, 6.11, 23.29], [1.39, 1.79, 23.9], [2.79, 3.65, 24.53], [6.96, 5.51, 25.16], [-2.73, 7.32, 25.82], [-4.13, 9.21, 26.35], [5.61, 4.87, 27.01], [-6.94, 6.74, 27.64], [2.77, 2.5, 28.16], [-1.24, 10.52, 28.8], [-7.95, 6.1, 29.76], [-4.29, 8.12, 30.07], [5.33, 3.95, 30.31], [-1.38, 5.33, 6.58], [5.13, 7.01, 7.82], [4.14, 9.1, 7.54], [-2.78, 4.65, 8.32], [7.07, 6.59, 9.08], [0.18, 2.3, 9.52], [-1.41, 4.07, 10.23], [-0.04, 5.96, 10.81], [4.19, 7.85, 11.5], [-2.79, 3.53, 12.1], [1.41, 5.39, 12.72], [-0.0, 1.07, 13.34], [-1.39, 2.93, 13.95], [-0.0, 4.79, 14.59], [4.17, 6.65, 15.21], [-2.79, 2.33, 15.83], [1.39, 4.2, 16.46], [-2.79, 6.05, 17.07], [-1.38, 1.73, 17.7], [-0.0, 3.59, 18.32], [-1.39, 5.44, 18.93], [5.58, 7.31, 19.56], [4.17, 9.16, 20.18], [-2.79, 4.85, 20.8], [6.97, 6.71, 21.44], [-0.0, 2.39, 22.05], [-1.38, 4.25, 22.67], [-0.0, 6.11, 23.29], [4.18, 7.96, 23.9], [-2.79, 3.65, 24.53], [1.38, 5.51, 25.16], [-0.01, 1.2, 25.8], [-1.44, 3.06, 26.4], [-0.02, 4.88, 26.99], [4.36, 6.79, 27.7], [-2.67, 2.51, 28.39], [1.38, 4.3, 28.78], [2.41, 6.38, 28.89], [-1.03, 2.16, 30.02], [-0.83, 4.07, 31.55], [1.33, 6.59, 50.89], [5.36, 6.52, 50.89], [-1.11, 1.86, 51.02], [-2.87, 7.25, 50.65], [3.35, 8.01, 50.79], [-5.09, 8.09, 50.88], [1.05, 2.84, 50.6], [-0.59, 8.11, 50.64], [1.48, 9.54, 50.32], [-2.95, 3.31, 50.29], [1.37, 4.91, 49.01], [-5.32, 6.48, 48.97], [-0.81, 0.61, 48.87], [3.6, 3.44, 48.9], [5.41, 5.22, 48.7], [-2.98, 5.32, 48.8], [-1.13, 9.67, 48.63], [3.26, 6.68, 48.54], [-0.64, 6.42, 48.59], [1.04, 11.16, 48.51], [-2.86, 3.54, 46.91], [1.09, 3.55, 46.85], [-5.25, 8.09, 46.81], [1.37, 9.39, 46.66], [-0.87, 8.07, 46.62], [-0.86, 1.91, 46.61], [-3.12, 6.79, 46.57], [3.52, 8.08, 46.43], [5.56, 6.43, 46.4], [-7.2, 6.49, 46.35], [-2.76, 5.01, 44.73], [-1.08, 9.74, 44.68], [3.39, 3.22, 44.67], [-0.57, 6.48, 44.62], [1.23, 4.71, 44.53], [1.23, 10.89, 44.53], [3.04, 6.48, 44.45], [-0.93, 3.22, 44.39], [-4.82, 3.58, 44.39], [5.23, 5.0, 44.33], [-7.05, 6.49, 42.72], [-3.09, 6.42, 42.66], [-1.05, 8.08, 42.63], [5.56, 6.78, 42.5], [-5.04, 8.09, 42.43], [3.33, 8.09, 42.43], [1.09, 9.4, 42.37], [-0.66, 1.92, 42.23], [1.38, 3.58, 42.21], [-3.02, 9.69, 42.15], [1.42, 11.18, 40.53], [3.1, 6.43, 40.48], [-0.78, 6.78, 40.48], [-4.76, 3.53, 40.42], [-2.94, 5.3, 40.33], [5.42, 5.29, 40.34], [-1.14, 3.52, 40.25], [-5.1, 6.79, 40.19], [7.73, 6.43, 40.19], [1.05, 5.0, 40.13], [-2.87, 9.69, 38.52], [1.09, 9.75, 38.46], [3.13, 8.09, 38.44], [1.38, 3.22, 38.29], [-0.85, 1.92, 38.24], [-0.86, 8.09, 38.23], [5.27, 6.78, 38.18], [-4.84, 8.09, 38.03], [-2.8, 6.43, 38.0], [1.16, 6.49, 37.95], [5.6, 5.0, 36.35], [-1.11, 3.59, 36.31], [3.39, 9.41, 36.27], [7.78, 6.48, 36.24], [1.25, 10.9, 36.15], [1.23, 4.7, 36.17], [-5.31, 6.49, 36.05], [-0.9, 9.44, 36.02], [3.56, 3.56, 35.99], [-3.14, 5.02, 35.9], [1.27, 6.45, 34.35], [5.17, 6.45, 34.35], [-1.12, 1.9, 34.31], [-2.73, 6.83, 34.08], [3.29, 8.13, 33.96], [-5.03, 8.06, 34.04], [1.05, 3.14, 34.08], [-0.62, 8.21, 33.82], [1.44, 9.85, 33.8], [-3.01, 3.53, 33.69], [1.24, 4.89, 32.27], [-5.08, 6.43, 32.0], [7.32, 6.94, 32.08], [3.43, 3.58, 32.17], [5.23, 5.4, 32.02], [-2.7, 5.36, 31.98], [-1.11, 10.07, 32.22], [3.04, 6.69, 31.82], [-0.5, 6.68, 31.74], [1.0, 11.53, 31.87]], "relaxed_positions_A": [[-6.95, 5.33, 6.58], [-0.45, 7.01, 7.82], [-1.44, 9.1, 7.54], [0.01, 10.82, 8.32], [1.49, 6.59, 9.08], [2.96, 8.47, 9.52], [1.38, 10.24, 10.23], [-5.62, 5.96, 10.81], [-1.38, 7.85, 11.5], [0.0, 9.7, 12.1], [-4.17, 5.39, 12.72], [2.79, 7.25, 13.34], [1.39, 9.1, 13.95], [-5.58, 4.79, 14.59], [-1.41, 6.65, 15.21], [0.0, 8.5, 15.83], [-4.18, 4.2, 16.46], [0.0, 12.22, 17.07], [1.41, 7.91, 17.7], [2.79, 9.76, 18.32], [-6.97, 5.44, 18.93], [0.0, 7.31, 19.56], [-1.41, 9.16, 20.18], [0.0, 11.02, 20.8], [1.39, 6.71, 21.44], [2.79, 8.57, 22.05], [1.41, 10.42, 22.67], [-5.58, 6.11, 23.29], [-1.39, 7.96, 23.9], [0.0, 9.83, 24.53], [-4.19, 5.51, 25.16], [2.86, 7.31, 25.85], [1.41, 9.18, 26.36], [-5.57, 4.88, 27.01], [-1.45, 6.69, 27.78], [0.02, 8.55, 28.19], [-4.27, 4.29, 28.93], [-2.65, 6.02, 29.82], [1.28, 8.02, 30.16], [2.11, 10.34, 30.35], [4.2, 5.33, 6.58], [-6.02, 7.01, 7.82], [1.35, 2.93, 7.54], [2.8, 4.65, 8.32], [-4.08, 6.59, 9.08], [-2.61, 8.47, 9.52], [4.17, 4.07, 10.23], [5.53, 5.96, 10.81], [1.4, 1.68, 11.5], [2.79, 3.53, 12.1], [6.98, 5.39, 12.72], [-2.79, 7.25, 13.34], [-4.18, 9.1, 13.95], [5.58, 4.79, 14.59], [-6.98, 6.65, 15.21], [2.79, 2.33, 15.83], [-1.39, 10.37, 16.46], [2.79, 6.05, 17.07], [-4.17, 7.91, 17.7], [-2.79, 9.76, 18.32], [4.18, 5.44, 18.93], [-5.58, 7.31, 19.56], [1.38, 2.99, 20.18], [2.79, 4.85, 20.8], [-4.18, 6.71, 21.44], [-2.79, 8.57, 22.05], [4.19, 4.25, 22.67], [5.58, 6.11, 23.29], [1.39, 1.79, 23.9], [2.79, 3.65, 24.53], [6.96, 5.51, 25.16], [-2.73, 7.32, 25.82], [-4.14, 9.21, 26.35], [5.61, 4.87, 27.0], [-6.94, 6.75, 27.65], [2.77, 2.51, 28.17], [-1.24, 10.52, 28.79], [-7.94, 6.11, 29.76], [-4.28, 8.14, 30.07], [5.34, 3.98, 30.32], [-1.38, 5.33, 6.58], [5.13, 7.01, 7.82], [4.14, 9.1, 7.54], [-2.78, 4.65, 8.32], [7.07, 6.59, 9.08], [0.18, 2.3, 9.52], [-1.41, 4.07, 10.23], [-0.04, 5.96, 10.81], [4.19, 7.85, 11.5], [-2.79, 3.53, 12.1], [1.41, 5.39, 12.72], [0.0, 1.07, 13.34], [-1.39, 2.93, 13.95], [0.0, 4.79, 14.59], [4.17, 6.65, 15.21], [-2.79, 2.33, 15.83], [1.39, 4.2, 16.46], [-2.79, 6.05, 17.07], [-1.38, 1.73, 17.7], [0.0, 3.59, 18.32], [-1.39, 5.44, 18.93], [5.58, 7.31, 19.56], [4.17, 9.16, 20.18], [-2.79, 4.85, 20.8], [6.97, 6.71, 21.44], [0.0, 2.39, 22.05], [-1.38, 4.25, 22.67], [0.0, 6.11, 23.29], [4.18, 7.96, 23.9], [-2.79, 3.65, 24.53], [1.38, 5.51, 25.16], [-0.01, 1.21, 25.8], [-1.44, 3.06, 26.4], [-0.02, 4.88, 26.99], [4.35, 6.8, 27.68], [-2.68, 2.51, 28.39], [1.37, 4.31, 28.8], [2.43, 6.37, 28.9], [-1.04, 2.15, 30.03], [-0.81, 4.07, 31.54], [1.34, 6.58, 50.93], [5.36, 6.51, 50.94], [-1.11, 1.85, 51.07], [-2.87, 7.24, 50.69], [3.36, 8.0, 50.83], [-5.08, 8.08, 50.92], [1.06, 2.83, 50.64], [-0.59, 8.11, 50.68], [1.48, 9.54, 50.36], [-2.95, 3.31, 50.33], [1.37, 4.9, 49.06], [-5.31, 6.47, 49.01], [-0.81, 0.6, 48.91], [3.61, 3.44, 48.94], [5.41, 5.22, 48.74], [-2.97, 5.32, 48.84], [-1.12, 9.66, 48.67], [3.26, 6.68, 48.58], [-0.63, 6.42, 48.63], [1.04, 11.16, 48.55], [-2.86, 3.54, 46.95], [1.1, 3.55, 46.89], [-5.25, 8.09, 46.85], [1.37, 9.38, 46.7], [-0.87, 8.06, 46.66], [-0.86, 1.91, 46.65], [-3.12, 6.78, 46.61], [3.52, 8.08, 46.48], [5.56, 6.42, 46.44], [-7.2, 6.48, 46.39], [-2.75, 5.0, 44.78], [-1.08, 9.74, 44.72], [3.39, 3.21, 44.72], [-0.57, 6.48, 44.66], [1.24, 4.7, 44.57], [1.24, 10.88, 44.57], [3.05, 6.48, 44.49], [-0.92, 3.22, 44.43], [-4.81, 3.57, 44.43], [5.23, 5.0, 44.38], [-7.05, 6.49, 42.76], [-3.08, 6.42, 42.7], [-1.04, 8.08, 42.68], [5.57, 6.77, 42.54], [-5.03, 8.08, 42.48], [3.33, 8.09, 42.47], [1.09, 9.39, 42.41], [-0.66, 1.92, 42.27], [1.38, 3.57, 42.25], [-3.02, 9.68, 42.19], [1.43, 11.17, 40.57], [3.11, 6.42, 40.52], [-0.78, 6.78, 40.52], [-4.75, 3.52, 40.46], [-2.94, 5.29, 40.37], [5.42, 5.29, 40.38], [-1.13, 3.52, 40.29], [-5.1, 6.78, 40.23], [7.73, 6.43, 40.23], [1.05, 5.0, 40.18], [-2.87, 9.69, 38.56], [1.09, 9.74, 38.51], [3.14, 8.09, 38.48], [1.38, 3.22, 38.34], [-0.85, 1.91, 38.28], [-0.85, 8.08, 38.28], [5.28, 6.78, 38.22], [-4.84, 8.08, 38.07], [-2.8, 6.42, 38.05], [1.16, 6.48, 37.99], [5.61, 4.99, 36.4], [-1.12, 3.58, 36.34], [3.4, 9.39, 36.29], [7.79, 6.47, 36.28], [1.25, 10.88, 36.18], [1.23, 4.69, 36.2], [-5.31, 6.48, 36.08], [-0.9, 9.42, 36.03], [3.56, 3.55, 36.01], [-3.14, 5.02, 35.93], [1.27, 6.45, 34.37], [5.17, 6.44, 34.39], [-1.13, 1.89, 34.35], [-2.73, 6.83, 34.09], [3.29, 8.12, 33.98], [-5.03, 8.04, 34.05], [1.05, 3.13, 34.09], [-0.61, 8.22, 33.81], [1.45, 9.86, 33.81], [-3.0, 3.53, 33.7], [1.26, 4.88, 32.29], [-5.07, 6.42, 31.98], [7.33, 6.95, 32.11], [3.44, 3.58, 32.19], [5.25, 5.39, 32.05], [-2.69, 5.37, 31.99], [-1.08, 10.06, 32.17], [3.06, 6.68, 31.82], [-0.5, 6.67, 31.74], [1.0, 11.54, 31.88]], "largest_force_eV_per_A": 0.025}, "notes_on_the_results": {"warnings": ["The crystals have begun to react or mix, and the values include that. These atoms have lost at least half of their shortest bonds to their own crystal, and are bonded to the other: 1 Cu of CuAlSe₂ (from Se to P)."]}, "run_times": ["structure search with the learned potential PET-MAD and D3 (220 atoms): 774 s on 16 vCPUs (AMD EPYC).", "r²SCAN+rVV10 potentials and edges of a bulk crystal in our DFT code, 2 runs (8 to 40 atoms): 7 to 16 s each on 16 vCPUs (AMD EPYC, Intel Xeon).", "HSE06 band edges of a bulk crystal in our DFT code, 2 runs (8 to 40 atoms): 10 to 53 s each on 16 vCPUs (AMD EPYC, Intel Xeon).", "r²SCAN+rVV10 relaxation of a slab in our DFT code, 7 runs (100 to 220 atoms): 61 to 897 s each on 16 vCPUs (AMD EPYC, Intel Xeon).", "r²SCAN+rVV10 single point of a slab in our DFT code, 7 runs (100 to 220 atoms): 37 to 678 s each on 16 vCPUs (AMD EPYC, Intel Xeon)."]}